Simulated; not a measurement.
{"series": "On Fe(110) with an adatom, one Fe atom takes 2 Cl and then one N₂H₄ after another", "what_changes": "their number", "about": "These values are gathered from the members' own records, and the series may have further members that aren't given here. A pair of members is compared in the methods that have both. The methods disagree on it if two put it in opposite orders, each by more than any stated margin, and it's otherwise too close to tell if one is within that margin. Signs are counted likewise. A percentage is null where the mean size is within the margin. Agreement between methods doesn't show that they're right.", "quantities": [{"quantity": "the energy of the whole removal from this site, in eV", "methods_and_checks": ["A model of a step in thermal atomic layer etching. Materials and reagents are varied systematically, so this pair needn't be a known or workable etch. Each value is the energy of its equation's right side less the left, so a large positive one is a very unfavourable step. What isn't in square brackets is a gas. Each gas is the one written molecule, though some would condense or form dimers, as those of Al and Ga do strongly. Plane-wave PAW DFT, with no zero-point terms. Learned potentials proposed the structures, r²SCAN+rVV10 converged them, and any other method is a single point on those. RPBE has no dispersion term, so can put a state that dispersion binds, as it does a large adsorbed molecule, far too high. This sort of step hasn't been checked against measurements on surfaces."], "members": [{"member": "1", "note": "[surface] + 2 HCl + N₂H₄ → [flat surface] + FeCl₂(N₂H₄) + H₂.", "r²SCAN+rVV10": -1.36, "rev-vdW-DF2": -1.04, "RPBE": -1.14}, {"member": "2", "note": "[surface] + 2 HCl + 2 N₂H₄ → [flat surface] + FeCl₂(N₂H₄)₂ + H₂.", "r²SCAN+rVV10": -2.54, "rev-vdW-DF2": -2.09, "RPBE": -1.79}], "agreement": {"margin": 0.03, "all methods but RPBE": {"on_each_member's_sign": {"agree": 2, "disagree": 0}, "on_each_pair's_order": {"agree": 1, "disagree": 0}}, "all methods": {"on_each_member's_sign": {"agree": 2, "disagree": 0}, "on_each_pair's_order": {"agree": 1, "disagree": 0}}, "rev-vdW-DF2 against r²SCAN+rVV10": {"on_each_member's_sign": {"agree": 2, "disagree": 0}, "on_each_pair's_order": {"agree": 1, "disagree": 0}, "mean_difference": 0.385, "mean_absolute_difference_as_percent_of_the_mean_size": 19.7, "mean_absolute_difference_in_changes_between_members_as_percent_of_their_mean_size": 11.0}, "RPBE against r²SCAN+rVV10": {"on_each_member's_sign": {"agree": 2, "disagree": 0}, "on_each_pair's_order": {"agree": 1, "disagree": 0}, "mean_difference": 0.485, "mean_absolute_difference_as_percent_of_the_mean_size": 24.9, "mean_absolute_difference_in_changes_between_members_as_percent_of_their_mean_size": 44.9}}}, {"quantity": "the energy of the whole removal from the bulk crystal, in eV", "methods_and_checks": ["A model of a step in thermal atomic layer etching. Materials and reagents are varied systematically, so this pair needn't be a known or workable etch. Each value is the energy of its equation's right side less the left, so a large positive one is a very unfavourable step. What isn't in square brackets is a gas. Each gas is the one written molecule, though some would condense or form dimers, as those of Al and Ga do strongly. Plane-wave PAW DFT, with no zero-point terms. Learned potentials proposed the structures, r²SCAN+rVV10 converged them, and any other method is a single point on those. RPBE has no dispersion term, so can put a state that dispersion binds, as it does a large adsorbed molecule, far too high. This sort of step hasn't been checked against measurements on surfaces."], "members": [{"member": "1", "note": "[Fe's share of the crystal] + 2 HCl + N₂H₄ → FeCl₂(N₂H₄) + H₂.", "r²SCAN+rVV10": -0.78, "rev-vdW-DF2": -0.2, "RPBE": -0.45}, {"member": "2", "note": "[Fe's share of the crystal] + 2 HCl + 2 N₂H₄ → FeCl₂(N₂H₄)₂ + H₂.", "r²SCAN+rVV10": -1.96, "rev-vdW-DF2": -1.25, "RPBE": -1.11}], "agreement": {"margin": 0.03, "all methods but RPBE": {"on_each_member's_sign": {"agree": 2, "disagree": 0}, "on_each_pair's_order": {"agree": 1, "disagree": 0}}, "all methods": {"on_each_member's_sign": {"agree": 2, "disagree": 0}, "on_each_pair's_order": {"agree": 1, "disagree": 0}}, "rev-vdW-DF2 against r²SCAN+rVV10": {"on_each_member's_sign": {"agree": 2, "disagree": 0}, "on_each_pair's_order": {"agree": 1, "disagree": 0}, "mean_difference": 0.645, "mean_absolute_difference_as_percent_of_the_mean_size": 47.1, "mean_absolute_difference_in_changes_between_members_as_percent_of_their_mean_size": 11.0}, "RPBE against r²SCAN+rVV10": {"on_each_member's_sign": {"agree": 2, "disagree": 0}, "on_each_pair's_order": {"agree": 1, "disagree": 0}, "mean_difference": 0.59, "mean_absolute_difference_as_percent_of_the_mean_size": 43.1, "mean_absolute_difference_in_changes_between_members_as_percent_of_their_mean_size": 44.1}}}]}